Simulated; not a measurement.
{"material": "Pnma CaSnO₃(100) on Fd-3m La₂Zr₂O₇(110)", "family": "junctions of semiconductors and insulators", "design": {"substrate": "La2Zr2O7", "film": "CaSnO3", "fit": 1}, "method": "One abrupt interface between two stoichiometric slabs in vacuum, at 0 K, with the film strained to the substrate. Indices are on the axes of each space group's standard setting. Each crystal was relaxed beforehand in r²SCAN+rVV10 in VASP. The learned potential PET-MAD ranked its faces and endings, and with D3 chose the arrangement, and but for magnetic metals and some other magnets set the film's thinning and inner displacements and each slab's far face, which DFT holds as they are. r²SCAN+rVV10 in our DFT code (PAW, 480 eV, dipole correction) relaxed up to 6 Å on each side of the interface, and the same atoms of each slab alone, for up to three pairs of endings. The values are those of the pair with the highest work of separation less the cost of its two cuts, which is the potential's less what the bare slabs gain in DFT. Band edges are those of the unstrained bulk crystals in HSE06, plus any spin–orbit shift from r²SCAN in VASP, lined up by the atoms' potentials in each slab's middle, and followed to the interface along any field there.", "check_against_measurements": {"summary": "The valence offsets were compared with published measurements on 103 pairs, whatever face was measured, and the conduction offsets on 40, many of them derived from measured gaps. They were 0.91 and 0.93 eV off (root mean square). Half of the valence offsets were within 0.38 eV, but 19 missed by over 1 eV, and the worst by 3.9 eV. Sorted afterwards, those with a face that is said to be made neutral by a partly filled plane, or with a warning of a field, did no better than predicting no change, and those with a gap of over 6 eV were about 1.2 eV off. The work and the dipole are unchecked. About a fifth of the library was added after this comparison: most of its magnets, ordered alloys and semimetals, every crystal of over 24 atoms, and those with Pr, Nd or a noble gas.", "properties": {"valence offset": {"bar": "missed, with a mean error in a change of 0.92 eV, against a bar of 0.35 and 1.76 for predicting no change", "least_change_taken_as_resolved": "0.95 eV"}, "conduction offset": {"bar": "missed, with a mean error in a change of 0.70 eV, against a bar of 0.35 and 1.42 for predicting no change", "least_change_taken_as_resolved": "0.95 eV"}}}, "known_limit": "Our DFT code often warns that a k-mesh, which is shifted off Γ, lacks the crystal's symmetry. For 107 bulk crystals with that warning, the HSE06 gaps were within 0.1 eV of VASP's. Its effect on the slabs is untested.", "warnings": ["Nothing tests how far the two crystals would react in time, or whether this interface could be grown. Other faces, endings or oxygen contents can give very different values."], "caution": "Some of these results are doubtful; see the notes after them.", "substrate": {"formula": "La2Zr2O7", "space_group": "Fd-3m", "lattice_lengths_A": [10.784, 10.784, 10.784], "face": "(110)", "cells_in_the_ending": 1, "outer_planes_before_relaxing": "O₂, LaZr at 0.3 Å, O₂ at 0.7 Å, La₂Zr₂O₆ at 2.2 Å (the cut goes through a plane of O₄, and leaves it partly filled, with O₂)", "on_the_relaxed_bare_face": "each element's outermost atom lies at a depth of 0.0 Å for O, 0.2 Å for La and 0.3 Å for Zr", "hse06_gap_eV": 5.55, "r2scan_rvv10_gap_without_spin_orbit_coupling_eV": 4.49, "spin_orbit_coupling_included": true, "bare_ionisation_energy_eV": 6.64, "bare_electron_affinity_eV": 1.1}, "film": {"formula": "CaSnO3", "space_group": "Pnma", "lattice_lengths_A": [5.683, 7.885, 5.51], "face": "(100)", "cells_in_the_ending": 1, "outer_planes_before_relaxing": "O₂, CaO at 0.9 Å, Sn₂O at 1.2 Å, Ca at 1.4 Å", "on_the_relaxed_bare_face": "each element's outermost atom lies at a depth of 0.0 Å for O, 0.4 Å for Ca and 0.9 Å for Sn", "note": "The lattice lengths are the unstrained crystal's, and the bare levels the strained film's.", "hse06_gap_eV": 4.21, "r2scan_rvv10_gap_without_spin_orbit_coupling_eV": 3.25, "spin_orbit_coupling_included": true, "bare_ionisation_energy_eV": 8.26, "bare_electron_affinity_eV": 4.05}, "fit": "2 cells of CaSnO₃(100) on 1 of La₂Zr₂O₇(110), with [010] along [1-10], in 82.2 Å² and 250 atoms; the film is strained by −2.1% and −3.3% in the plane and +2.0% along its normal", "values": {"valence_offset_eV": -0.7, "conduction_offset_eV": -2.04, "work_of_separation_J_per_m2": 1.2, "shortest_distance_across_A": 2.11, "interface_dipole_eV": 0.91, "alignment": "staggered (type II), with the lower conduction edge in CaSnO₃ and the higher valence edge in La₂Zr₂O₇"}, "standard_errors": {}, "definitions": {"valence_offset_eV": "The film's valence edge less the substrate's.", "conduction_offset_eV": "The film's conduction edge less the substrate's.", "work_of_separation_J_per_m2": "The energy to part the interface into two relaxed slabs, with the film still strained.", "shortest_distance_across_A": "The shortest distance between an atom of the substrate and one of the film.", "interface_dipole_eV": "How far joining raises the film's levels against the substrate's, from where a common vacuum level puts them."}, "search": ["the learned potential PET-MAD, with D3's dispersion, relaxed 32 placings, and has a work of separation of 1.34 J/m² for this one", "La₂Zr₂O₇ ends, before relaxing and in one cell of its face, in O₂, LaZr at 0.3 Å, O₂ at 0.7 Å, La₂Zr₂O₆ at 2.2 Å (the cut goes through a plane of O₄, and leaves it partly filled, with O₂)", "CaSnO₃ ends, before relaxing and in one cell of its face, in O₂, CaO at 0.9 Å, Sn₂O at 1.2 Å, Ca at 1.4 Å"], "other_endings": [], "bonding": "shortest distance across 2.11 Å (Sn–O, the film's atom first); contacts within 1.17 times their covalent radii and 0.7 Å of both atoms' shortest: Sn–O 2.4 per nm² at 2.11–2.13 Å, O–La 4.9 per nm² at 2.36–2.68 Å, Ca–O 3.6 per nm² at 2.45–2.59 Å", "structure": {"cell_A": [[7.625, 0.0, 0.0], [0.0, 10.784, 0.0], [0.0, 0.0, 53.76]], "symbols": "O O La Zr O O La La Zr Zr O O O O O O O O O O La La Zr Zr O O O O La La Zr Zr O O O O O O O O O O La La Zr Zr O O O O La La Zr Zr O O O O O O O O O O La La Zr Zr O O O O La La Zr Zr O O O O O O O O O O La La Zr Zr O O O O La La Zr Zr O O O O O O O O La Zr O O O O Ca O Sn Sn O Ca O O O O Ca O Sn Sn O Ca O O O O Ca O Sn Sn O Ca O O O O Ca O Sn Sn O Ca O O O O Ca O Sn Sn O Ca O O O O Ca O Sn Sn O Ca O O O O Ca O Sn Sn O Ca O O O O Ca O Sn Sn O Ca O O O O Ca O Sn Sn O Ca O O O O Ca O Sn Sn O Ca O O O O Ca O Sn Sn O Ca O O O O Ca O Sn Sn O Ca O O O O Ca O Sn Sn O Ca O O O O Ca O Sn Sn O Ca O O", "substrate_atoms": 110, "positions_from_the_learned_potential_A": [[5.93, 8.13, 6.95], [1.7, 8.14, 6.94], [3.81, 9.62, 7.17], [7.62, 9.26, 7.27], [1.49, 0.01, 7.5], [6.13, 0.01, 7.5], [1.93, 6.74, 8.95], [5.7, 6.74, 8.94], [1.81, 1.2, 9.11], [5.82, 1.2, 9.11], [3.81, 8.34, 8.98], [0.0, 5.55, 9.1], [0.0, 2.13, 9.04], [3.81, 0.68, 8.82], [0.0, 8.57, 9.1], [3.81, 5.23, 9.03], [1.6, 10.75, 10.64], [2.25, 2.71, 10.49], [5.37, 2.71, 10.48], [6.03, 10.75, 10.64], [7.62, 4.05, 10.79], [3.81, 9.31, 11.03], [7.62, 9.36, 11.02], [3.81, 4.12, 10.8], [6.03, 8.11, 11.27], [5.38, 5.39, 11.3], [2.24, 5.39, 11.3], [1.6, 8.11, 11.28], [5.72, 1.35, 12.83], [1.91, 1.35, 12.83], [5.72, 6.74, 12.83], [1.91, 6.74, 12.83], [0.0, 2.7, 12.83], [3.81, 0.0, 12.83], [3.81, 7.63, 12.83], [0.0, 5.85, 12.83], [3.81, 3.16, 12.83], [0.0, 10.32, 12.83], [5.39, 5.39, 14.41], [6.05, 8.09, 14.41], [1.58, 8.09, 14.41], [2.23, 5.39, 14.41], [3.81, 9.44, 14.74], [0.0, 4.04, 14.74], [3.81, 4.04, 14.74], [0.0, 9.44, 14.74], [2.23, 2.7, 15.07], [1.58, 0.0, 15.07], [6.05, 0.0, 15.07], [5.39, 2.7, 15.07], [1.91, 6.74, 16.65], [5.72, 6.74, 16.65], [1.91, 1.35, 16.65], [5.72, 1.35, 16.65], [3.81, 8.09, 16.65], [0.0, 5.39, 16.65], [0.0, 2.23, 16.65], [3.81, 0.46, 16.65], [0.0, 8.55, 16.65], [3.81, 4.93, 16.65], [1.58, 0.0, 18.23], [2.23, 2.7, 18.23], [5.39, 2.7, 18.23], [6.05, 0.0, 18.23], [0.0, 4.04, 18.55], [3.81, 9.44, 18.55], [0.0, 9.44, 18.55], [3.81, 4.04, 18.55], [6.05, 8.09, 18.88], [5.39, 5.39, 18.88], [2.23, 5.39, 18.88], [1.58, 8.09, 18.88], [5.72, 1.35, 20.46], [1.91, 1.35, 20.46], [5.72, 6.74, 20.46], [1.91, 6.74, 20.46], [0.0, 2.7, 20.46], [3.81, 0.0, 20.46], [3.81, 7.63, 20.46], [0.0, 5.85, 20.46], [3.81, 3.16, 20.46], [0.0, 10.32, 20.46], [5.37, 5.5, 22.11], [6.06, 8.31, 21.73], [1.56, 8.17, 21.94], [2.27, 5.41, 22.0], [3.79, 9.13, 22.32], [0.03, 4.18, 22.46], [3.83, 4.13, 22.43], [0.02, 9.39, 22.37], [2.24, 2.73, 22.63], [1.7, 0.09, 22.4], [6.01, 0.03, 22.78], [5.48, 2.79, 22.7], [2.0, 6.21, 25.05], [5.55, 6.41, 24.83], [1.84, 1.28, 23.99], [5.84, 1.39, 24.16], [3.74, 7.93, 24.4], [7.61, 5.43, 24.4], [0.1, 2.27, 24.23], [3.81, 1.06, 24.65], [7.1, 8.38, 24.2], [3.77, 4.85, 24.37], [1.51, 10.14, 24.76], [6.59, 0.35, 25.77], [3.59, 9.78, 25.97], [7.56, 9.36, 25.84], [5.92, 8.19, 26.71], [1.17, 7.98, 26.78], [1.38, 2.01, 46.82], [5.51, 2.0, 46.81], [3.45, 1.16, 46.24], [7.26, 9.78, 46.26], [5.46, 9.04, 45.77], [1.44, 9.05, 45.77], [3.45, 3.46, 45.81], [7.26, 1.11, 45.69], [1.93, 10.78, 44.75], [4.96, 10.78, 44.75], [1.16, 2.74, 43.99], [5.74, 2.75, 43.99], [3.45, 9.22, 43.33], [7.26, 0.41, 43.26], [5.37, 1.01, 42.97], [1.53, 1.01, 42.98], [3.45, 1.6, 42.78], [7.26, 3.64, 42.54], [1.96, 10.16, 41.79], [4.93, 10.16, 41.79], [1.13, 2.05, 41.22], [5.77, 2.05, 41.22], [3.45, 0.92, 40.42], [7.26, 9.69, 40.31], [5.36, 9.09, 40.06], [1.54, 9.1, 40.06], [3.45, 3.11, 39.81], [7.26, 1.09, 39.71], [1.96, 10.74, 38.9], [4.94, 10.75, 38.9], [1.13, 2.66, 38.32], [5.77, 2.66, 38.32], [3.45, 9.18, 37.52], [7.26, 0.41, 37.41], [5.36, 1.01, 37.16], [1.54, 1.01, 37.16], [3.45, 1.6, 36.92], [7.26, 3.61, 36.81], [1.96, 10.14, 36.0], [4.94, 10.14, 36.0], [1.13, 2.05, 35.42], [5.77, 2.05, 35.42], [3.45, 0.92, 34.62], [7.26, 9.69, 34.51], [5.36, 9.09, 34.26], [1.54, 9.1, 34.26], [3.45, 3.11, 34.02], [7.26, 1.09, 33.91], [1.96, 10.74, 33.1], [4.94, 10.75, 33.1], [1.12, 2.67, 32.5], [5.76, 2.66, 32.5], [3.46, 9.14, 31.78], [7.26, 0.46, 31.57], [5.34, 1.0, 31.36], [1.55, 1.01, 31.38], [3.44, 1.63, 31.11], [7.25, 3.55, 30.99], [1.98, 10.1, 30.29], [4.99, 10.04, 30.36], [1.16, 2.03, 29.54], [5.73, 2.09, 29.58], [3.34, 0.93, 28.87], [7.29, 9.68, 28.67], [5.37, 9.08, 28.57], [1.59, 9.06, 28.57], [3.45, 3.01, 28.01], [7.15, 1.06, 28.02], [1.8, 10.7, 27.4], [4.87, 0.0, 27.65], [1.38, 7.4, 46.82], [5.51, 7.39, 46.81], [3.45, 6.56, 46.24], [7.26, 4.38, 46.26], [5.46, 3.65, 45.77], [1.44, 3.65, 45.77], [3.45, 8.85, 45.81], [7.26, 6.5, 45.69], [1.93, 5.39, 44.75], [4.96, 5.38, 44.75], [1.16, 8.14, 43.99], [5.74, 8.14, 43.99], [3.45, 3.83, 43.33], [7.26, 5.8, 43.26], [5.37, 6.4, 42.97], [1.53, 6.4, 42.98], [3.45, 6.99, 42.78], [7.26, 9.03, 42.54], [1.96, 4.77, 41.79], [4.93, 4.77, 41.79], [1.13, 7.44, 41.22], [5.77, 7.44, 41.22], [3.45, 6.31, 40.42], [7.26, 4.3, 40.31], [5.36, 3.7, 40.06], [1.54, 3.7, 40.06], [3.45, 8.5, 39.81], [7.26, 6.49, 39.71], [1.96, 5.35, 38.9], [4.94, 5.35, 38.9], [1.13, 8.05, 38.32], [5.77, 8.05, 38.32], [3.45, 3.79, 37.52], [7.26, 5.8, 37.41], [5.36, 6.4, 37.16], [1.54, 6.4, 37.16], [3.45, 6.99, 36.92], [7.26, 9.0, 36.81], [1.96, 4.75, 36.0], [4.94, 4.75, 36.0], [1.13, 7.44, 35.42], [5.77, 7.44, 35.42], [3.45, 6.31, 34.62], [7.26, 4.3, 34.51], [5.36, 3.7, 34.26], [1.54, 3.7, 34.26], [3.45, 8.5, 34.02], [7.26, 6.49, 33.91], [1.96, 5.35, 33.1], [4.94, 5.35, 33.1], [1.13, 8.04, 32.52], [5.79, 8.03, 32.53], [3.46, 3.81, 31.76], [7.26, 5.74, 31.58], [5.37, 6.4, 31.37], [1.54, 6.39, 31.37], [3.45, 6.96, 31.05], [7.26, 9.03, 31.05], [1.91, 4.7, 30.22], [4.97, 4.72, 30.2], [1.1, 7.39, 29.63], [5.83, 7.38, 29.61], [3.48, 6.3, 28.73], [7.27, 3.82, 28.12], [5.26, 3.78, 28.44], [1.64, 3.74, 28.47], [3.47, 8.43, 28.17], [7.29, 6.42, 27.97], [1.82, 5.35, 27.32], [5.17, 5.42, 27.3]], "relaxed_positions_A": [[5.93, 8.13, 6.95], [1.7, 8.14, 6.94], [3.81, 9.62, 7.17], [7.62, 9.26, 7.27], [1.49, 0.01, 7.5], [6.13, 0.01, 7.5], [1.93, 6.74, 8.95], [5.7, 6.74, 8.94], [1.81, 1.2, 9.11], [5.82, 1.2, 9.11], [3.81, 8.34, 8.98], [0.0, 5.55, 9.1], [0.0, 2.13, 9.04], [3.81, 0.68, 8.82], [0.0, 8.57, 9.1], [3.81, 5.23, 9.03], [1.6, 10.75, 10.64], [2.25, 2.71, 10.49], [5.37, 2.71, 10.48], [6.03, 10.75, 10.64], [7.62, 4.05, 10.79], [3.81, 9.31, 11.03], [7.62, 9.36, 11.02], [3.81, 4.12, 10.8], [6.03, 8.11, 11.27], [5.38, 5.39, 11.3], [2.24, 5.39, 11.3], [1.6, 8.11, 11.28], [5.72, 1.35, 12.83], [1.91, 1.35, 12.83], [5.72, 6.74, 12.83], [1.91, 6.74, 12.83], [0.0, 2.7, 12.83], [3.81, 0.0, 12.83], [3.81, 7.63, 12.83], [0.0, 5.85, 12.83], [3.81, 3.16, 12.83], [0.0, 10.32, 12.83], [5.39, 5.39, 14.41], [6.05, 8.09, 14.41], [1.58, 8.09, 14.41], [2.23, 5.39, 14.41], [3.81, 9.44, 14.74], [0.0, 4.04, 14.74], [3.81, 4.04, 14.74], [0.0, 9.44, 14.74], [2.23, 2.7, 15.07], [1.58, 0.0, 15.07], [6.05, 0.0, 15.07], [5.39, 2.7, 15.07], [1.91, 6.74, 16.65], [5.72, 6.74, 16.65], [1.91, 1.35, 16.65], [5.72, 1.35, 16.65], [3.81, 8.09, 16.65], [0.0, 5.39, 16.65], [0.0, 2.23, 16.65], [3.81, 0.46, 16.65], [0.0, 8.55, 16.65], [3.81, 4.93, 16.65], [1.58, 0.0, 18.23], [2.23, 2.7, 18.23], [5.39, 2.7, 18.23], [6.05, 0.0, 18.23], [0.0, 4.04, 18.55], [3.81, 9.44, 18.55], [0.0, 9.44, 18.55], [3.81, 4.04, 18.55], [6.05, 8.09, 18.88], [5.39, 5.39, 18.88], [2.23, 5.39, 18.88], [1.58, 8.09, 18.88], [5.72, 1.35, 20.46], [1.91, 1.35, 20.46], [5.72, 6.74, 20.46], [1.91, 6.74, 20.46], [0.0, 2.7, 20.46], [3.81, 0.0, 20.46], [3.81, 7.63, 20.46], [0.0, 5.85, 20.46], [3.81, 3.16, 20.46], [0.0, 10.32, 20.46], [5.34, 5.45, 22.05], [6.1, 8.28, 21.76], [1.59, 8.08, 22.11], [2.21, 5.42, 22.07], [3.87, 9.21, 22.3], [-0.05, 4.13, 22.44], [3.81, 4.12, 22.43], [0.04, 9.39, 22.35], [2.23, 2.72, 22.63], [1.71, 0.05, 22.44], [6.02, -0.01, 22.8], [5.44, 2.77, 22.75], [1.87, 6.57, 24.36], [5.51, 6.39, 24.9], [1.86, 1.27, 24.0], [5.85, 1.37, 24.19], [3.83, 8.07, 24.37], [7.53, 5.44, 24.35], [0.09, 2.24, 24.23], [3.83, 1.04, 24.66], [7.28, 8.34, 24.23], [3.69, 5.02, 24.31], [1.54, 10.22, 24.88], [6.56, 0.32, 25.8], [3.62, 9.81, 26.05], [7.57, 9.35, 25.88], [5.95, 8.21, 26.77], [1.22, 8.05, 26.83], [1.42, 2.0, 46.89], [5.55, 1.99, 46.88], [3.48, 1.15, 46.31], [7.3, 9.77, 46.34], [5.49, 9.03, 45.84], [1.48, 9.03, 45.84], [3.49, 3.45, 45.88], [7.3, 1.1, 45.76], [1.96, 10.77, 44.83], [5.0, 10.76, 44.82], [1.19, 2.73, 44.06], [5.78, 2.73, 44.06], [3.49, 9.21, 43.41], [7.3, 0.4, 43.33], [5.41, 1.0, 43.05], [1.56, 1.0, 43.05], [3.48, 1.59, 42.85], [7.3, 3.63, 42.61], [2.0, 10.15, 41.86], [4.96, 10.15, 41.86], [1.16, 2.04, 41.3], [5.81, 2.04, 41.29], [3.49, 0.91, 40.49], [7.3, 9.68, 40.38], [5.39, 9.08, 40.13], [1.58, 9.08, 40.14], [3.49, 3.1, 39.89], [7.3, 1.08, 39.78], [2.0, 10.73, 38.97], [4.98, 10.73, 38.97], [1.16, 2.65, 38.4], [5.81, 2.64, 38.4], [3.49, 9.17, 37.59], [7.3, 0.4, 37.48], [5.39, 1.0, 37.23], [1.58, 0.99, 37.24], [3.48, 1.59, 36.99], [7.3, 3.6, 36.88], [1.99, 10.13, 36.08], [4.97, 10.13, 36.07], [1.16, 2.04, 35.5], [5.81, 2.04, 35.49], [3.49, 0.91, 34.69], [7.3, 9.68, 34.58], [5.39, 9.08, 34.34], [1.58, 9.08, 34.34], [3.49, 3.1, 34.09], [7.3, 1.08, 33.98], [2.0, 10.73, 33.17], [4.98, 10.73, 33.17], [1.15, 2.65, 32.6], [5.81, 2.65, 32.6], [3.49, 9.13, 31.84], [7.31, 0.44, 31.67], [5.38, 0.99, 31.43], [1.59, 1.0, 31.45], [3.48, 1.63, 31.22], [7.3, 3.54, 31.06], [2.01, 10.09, 30.39], [5.04, 10.03, 30.45], [1.2, 2.04, 29.65], [5.77, 2.08, 29.69], [3.38, 0.94, 28.97], [7.32, 9.7, 28.77], [5.41, 9.07, 28.64], [1.62, 9.07, 28.64], [3.5, 3.02, 28.12], [7.19, 1.08, 28.08], [1.84, 10.75, 27.52], [4.92, 0.02, 27.75], [1.42, 7.39, 46.89], [5.55, 7.38, 46.88], [3.48, 6.54, 46.31], [7.3, 4.37, 46.34], [5.49, 3.64, 45.84], [1.48, 3.64, 45.84], [3.49, 8.84, 45.88], [7.3, 6.49, 45.76], [1.96, 5.38, 44.83], [5.0, 5.37, 44.82], [1.19, 8.13, 44.06], [5.78, 8.13, 44.06], [3.49, 3.81, 43.41], [7.3, 5.79, 43.33], [5.41, 6.39, 43.05], [1.56, 6.39, 43.05], [3.48, 6.98, 42.85], [7.3, 9.02, 42.61], [2.0, 4.76, 41.86], [4.96, 4.76, 41.86], [1.16, 7.43, 41.3], [5.81, 7.43, 41.29], [3.49, 6.3, 40.49], [7.3, 4.29, 40.38], [5.39, 3.69, 40.13], [1.58, 3.69, 40.14], [3.49, 8.49, 39.89], [7.3, 6.48, 39.78], [2.0, 5.34, 38.97], [4.98, 5.34, 38.97], [1.16, 8.04, 38.4], [5.81, 8.04, 38.4], [3.49, 3.78, 37.59], [7.3, 5.79, 37.48], [5.39, 6.39, 37.23], [1.58, 6.39, 37.24], [3.48, 6.98, 36.99], [7.3, 8.99, 36.88], [1.99, 4.74, 36.08], [4.97, 4.74, 36.07], [1.16, 7.43, 35.5], [5.81, 7.43, 35.49], [3.49, 6.3, 34.69], [7.3, 4.29, 34.58], [5.39, 3.69, 34.34], [1.58, 3.69, 34.34], [3.49, 8.49, 34.09], [7.3, 6.48, 33.98], [2.0, 5.34, 33.17], [4.98, 5.34, 33.17], [1.16, 8.02, 32.61], [5.82, 8.01, 32.61], [3.5, 3.81, 31.83], [7.3, 5.74, 31.68], [5.41, 6.39, 31.42], [1.57, 6.38, 31.42], [3.49, 6.94, 31.12], [7.3, 9.01, 31.11], [1.9, 4.65, 30.34], [5.03, 4.7, 30.28], [1.12, 7.41, 29.71], [5.88, 7.38, 29.68], [3.52, 6.3, 28.71], [7.3, 3.64, 28.1], [5.32, 3.76, 28.52], [1.66, 3.74, 28.55], [3.52, 8.46, 28.27], [7.4, 6.43, 27.95], [1.81, 5.37, 27.49], [5.26, 5.4, 27.38]], "largest_force_eV_per_A": 0.09}, "notes_on_the_results": {"warnings": ["La₂Zr₂O₇'s bare levels, and so the dipole, are those of its partly filled plane, and may be far from a real surface's. So may the line-up, where the crystals hardly bond.", "In the slab of CaSnO₃, the elements' potentials have shifted from the bulk's by amounts that differ by 0.29 eV, and their mean places its edges."]}, "run_times": ["structure search with the learned potential PET-MAD and D3 (250 atoms): 736 s on 16 vCPUs (AMD EPYC).", "r²SCAN+rVV10 potentials and edges of a bulk crystal in our DFT code, 2 runs (20 to 22 atoms): 6 to 9 s each on 16 vCPUs (AMD EPYC).", "HSE06 band edges of a bulk crystal in our DFT code, 2 runs (20 to 22 atoms): 8 to 13 s each on 60 vCPUs (AMD EPYC).", "r²SCAN+rVV10 relaxation of a slab in our DFT code, 3 runs (110 to 250 atoms): 72 to 1,930 s each on 16 vCPUs (AMD EPYC).", "r²SCAN+rVV10 single point of a slab in our DFT code, 3 runs (110 to 250 atoms): 107 to 434 s each on 16 vCPUs (AMD EPYC, Intel Xeon)."]}